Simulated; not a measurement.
{"formula": "YSiBO5", "space_group": "P3_1", "property": "lattice thermal conductivity", "of": {"temperature_K": 300}, "method": {"name": "the phonons' Boltzmann equation with three-phonon, four-phonon and isotope scattering, and wave-like tunnelling between branches, on forces from r²SCAN", "program": "The DFT code, phono3py 4.13 and FourPhonon 1.3, with our own scripts for the force constants", "known_error": "In our test of r²SCAN near 300 K on 44 crystals that are bonded in three dimensions, it lay typically 13% above single crystals' measured values and 50% above polycrystals', and one in ten was off by a factor of 2."}, "notes": ["The crystal is taken as perfectly ordered, and any mixing of its elements on one kind of site, as in a solid solution, would usually lower the conductivity, and greatly if their masses differ widely.", "The conductivity is a mean over directions, for the perfect lattice as it is at 0 K, whether or not that survives to this temperature.", "The force constants were fitted to the forces in 92 randomly displaced supercells, with Born charges found by perturbation theory with r²SCAN.", "The strongest bonds set the cubic forces' share, which says little of a loosely held atom.", "The carriers' medians are weighted by the heat that each mode carries, and that of the free path needn't be the product of the other two. These medians follow whichever modes still carry the heat, so more scattering can raise them.", "Branches are counted from the lowest at each wavevector.", "The phonons' mesh has 343 wavevectors, and a listed mode's share of the heat is that of all its equivalent wavevectors together. The modes nearest Γ also stand for the longer waves that the mesh misses, so their shares, and those of the lowest frequencies, depend on the mesh.", "Tunnelling between branches is in the conductivity, and is left out of the shares of the heat and of the medians.", "An element's sites are numbered in the order in which the structure lists them.", "Wavevectors q are in the reciprocal axes of the conventional cell.", "The remaining notes are on the crystal's structure and ground state.", "The gap in r²SCAN is typically 20 to 30% too narrow, by our tests."], "caution": "The crystal's structure or ground state is in some doubt; see the notes after the results.", "values": {"conductivity_W_per_m_K": 3.7, "conductivity_by_axis_W_per_m_K": {"a": 3.1, "b": 3.1, "c": 4.7}, "isotopically_pure_conductivity_W_per_m_K": 3.7, "conductivity_in_100_nm_grains_W_per_m_K": 2.9, "conductivity_by_axis_within_one_100_nm_grain_W_per_m_K": {"a": 2.4, "b": 2.4, "c": 3.8}, "frequency_below_which_heat_is_carried_in_100_nm_grains_cm-1": {"50%": 91, "90%": 448}, "percent_of_heat_by_the_lowest_three_branches_in_100_nm_grains": 58, "lattice_thermal_diffusivity_mm2_per_s": 1.5, "isochoric_heat_capacity_MJ_per_m3_K": 2.41, "heat_carriers": {"median_free_path_nm": 18, "median_speed_km_per_s": 3.8, "median_lifetime_ps": 5.2, "percent_of_heat_capacity_that_carries_half_the_heat": 0.69}, "frequency_below_which_heat_is_carried_cm-1": {"50%": 76, "90%": 430}, "percent_of_heat_by_frequency_cm-1": {"0 to 100": 65, "100 to 200": 18, "200 to 300": 6, "300 to 400": 1, "400 to 500": 4, "500 to 600": 2, "over 600": 4}, "percent_of_heat_by_branch": {"1": 20, "2": 31, "3": 16, "4": 2, "5": 2, "6": 2, "7 to 72": 26}, "modes_that_carry_the_most_heat": [{"branch": 2, "at": "q = (1/7, 0, 0)", "equivalent_wavevectors": 6, "frequency_cm-1": 38, "speed_km_per_s": 4.5, "lifetime_ps": 23, "percent_of_heat": 7.9}, {"branch": 3, "at": "q = (1/7, 0, 0)", "equivalent_wavevectors": 6, "frequency_cm-1": 65, "speed_km_per_s": 6.9, "lifetime_ps": 6.9, "percent_of_heat": 5.7}, {"branch": 1, "at": "q = (1/7, 0, 0)", "equivalent_wavevectors": 6, "frequency_cm-1": 36, "speed_km_per_s": 3.9, "lifetime_ps": 17, "percent_of_heat": 4.4}, {"branch": 3, "at": "q = (1/7, 0, 1/7)", "equivalent_wavevectors": 6, "frequency_cm-1": 87, "speed_km_per_s": 6.8, "lifetime_ps": 6.4, "percent_of_heat": 4.2}, {"branch": 2, "at": "q = (0, 0, 1/7)", "equivalent_wavevectors": 2, "frequency_cm-1": 33, "speed_km_per_s": 4.4, "lifetime_ps": 37, "percent_of_heat": 3.9}, {"branch": 1, "at": "q = (0, 1/7, 1/7)", "equivalent_wavevectors": 6, "frequency_cm-1": 48, "speed_km_per_s": 4.1, "lifetime_ps": 15, "percent_of_heat": 3.5}, {"branch": 2, "at": "q = (0, 1/7, 1/7)", "equivalent_wavevectors": 6, "frequency_cm-1": 50, "speed_km_per_s": 4.3, "lifetime_ps": 11, "percent_of_heat": 3.0}, {"branch": 2, "at": "q = (1/7, 0, 1/7)", "equivalent_wavevectors": 6, "frequency_cm-1": 50, "speed_km_per_s": 4.4, "lifetime_ps": 9.4, "percent_of_heat": 2.6}], "heat_capacity_weighted_anharmonic_linewidth_percent_of_frequency": 1.8, "cubic_forces_at_classical_thermal_displacements_percent_of_harmonic": 12, "four_phonon_percent_of_heat_carrying_phonons_scattering": 9, "tunnelling_percent_of_conductivity": 14}, "structure": {"cell": {"a": 6.661, "c": 6.535}, "sites": [["Y", "3a", 0.0011, 0.4217, 0], ["Si", "3a", 0.001, 0.4265, 0.4972], ["B", "3a", 0.1183, 0.1005, 0.3655], ["O", "3a", 0.0749, 0.0149, 0.5719], ["O", "3a", 0.1424, 0.3376, 0.3482], ["O", "3a", 0.1501, 0.613, 0.67], ["O", "3a", 0.359, 0.1615, 0.3066], ["O", "3a", 0.5189, 0.3803, 0.6622]], "relaxed_in": "r²SCAN", "starting_structure": "a guess, made by putting other elements into another crystal's structure, and relaxing or resizing it with learned potentials"}, "ground_state": {"method": "r²SCAN", "program": "dft", "energy_above_hull_meV_per_atom": 18, "magnetic_order": "none"}, "notes_on_the_results": {"notes": ["The conductivity would be 9% higher without four-phonon scattering, and unchanged in the relaxation-time approximation.", "Our own correction for the longest sound waves, which phono3py's mesh samples poorly, gives 14% of the conductivity.", "The grains' walls are taken to scatter every phonon. The conductivity in grains includes 0.53 W/(m K) of tunnelling, which was calculated again with the walls' scattering added to the modes' widths. The values by axis within one grain include tunnelling.", "Tunnelling isn't calculated again for the mean values without four-phonon scattering and with one isotope of each element, but is held at 0.53 W/(m K).", "By the fitted force constants, the lowest optical mode at Γ is 87 cm⁻¹, with 55% of its kinetic energy on O (17% on O4 and 12% on O1) and 35% on Y; and the lowest mode of the waves that double the cell, at M, is 85 cm⁻¹, with 65% of its kinetic energy on Y and 28% on O (10% on O3). A mode can be low because its atoms are heavy, so these shares needn't show which atom is held most loosely.", "A separate calculation of its harmonic spectrum, by frozen waves, found no imaginary mode at its own wavevectors.", "The remaining notes are on the crystal's structure and ground state.", "Learned potentials relaxed some other structures of this formula and put them higher, and DFT didn't calculate them, so one may still be lower."]}, "run_times": {"this_property": ["Drawing of randomly displaced supercells: 3 s on 4 vCPUs (AMD EPYC).", "r²SCAN single point, 84 runs: from 7 s (120 atoms, 2 k-points) to 36 s (120 atoms, 4 k-points) on 16 vCPUs (Intel Xeon), summing to 22 min.", "r²SCAN single point, 12 runs (72 atoms, 4 k-points): 18 to 23 s each on 4 vCPUs (Intel Xeon), summing to 4.2 min.", "r²SCAN DFPT permittivity and Born charges with their ground state (24 atoms, 4×4×4 k-mesh, further k-points of its own for the field's response): 29 s on 16 vCPUs (Intel Xeon).", "phono3py and FourPhonon, phonon Boltzmann transport with three-phonon scattering and randomly sampled four-phonon processes, after a fit of force constants to given forces (24 atoms, 343 three-phonon q-points): 10 min on 16 vCPUs (AMD EPYC).", "Together these used 8.9 vCPU-hours."]}}